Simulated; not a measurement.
{"material": "Fm-3m LaN(100) on P-31m BaSb₂O₆(10-12)", "family": "junctions of semiconductors and insulators", "design": {"substrate": "BaSb2O6", "film": "LaN", "fit": 1}, "method": "One abrupt interface between two stoichiometric slabs in vacuum, at 0 K, with the film strained to the substrate. Indices are on the axes of each space group's standard setting. Each crystal was relaxed beforehand in r²SCAN+rVV10 in VASP. The learned potential PET-MAD ranked its faces and endings, and with D3 chose the arrangement, and but for magnetic metals and some other magnets set the film's thinning and inner displacements and each slab's far face, which DFT holds as they are. r²SCAN+rVV10 in our DFT code (PAW, 480 eV, dipole correction) relaxed up to 6 Å on each side of the interface, and the same atoms of each slab alone, for up to three pairs of endings. The values are those of the pair with the highest work of separation less the cost of its two cuts, which is the potential's less what the bare slabs gain in DFT. Band edges are those of the unstrained bulk crystals in HSE06, plus any spin–orbit shift from r²SCAN in VASP, lined up by the atoms' potentials in each slab's middle, and followed to the interface along any field there.", "check_against_measurements": {"summary": "The valence offsets were compared with published measurements on 103 pairs, whatever face was measured, and the conduction offsets on 40, many of them derived from measured gaps. They were 0.91 and 0.93 eV off (root mean square). Half of the valence offsets were within 0.38 eV, but 19 missed by over 1 eV, and the worst by 3.9 eV. Sorted afterwards, those with a face that is said to be made neutral by a partly filled plane, or with a warning of a field, did no better than predicting no change, and those with a gap of over 6 eV were about 1.2 eV off. The work and the dipole are unchecked. About a fifth of the library was added after this comparison: most of its magnets, ordered alloys and semimetals, every crystal of over 24 atoms, and those with Pr, Nd or a noble gas.", "properties": {"valence offset": {"bar": "missed, with a mean error in a change of 0.92 eV, against a bar of 0.35 and 1.76 for predicting no change", "least_change_taken_as_resolved": "0.95 eV"}, "conduction offset": {"bar": "missed, with a mean error in a change of 0.70 eV, against a bar of 0.35 and 1.42 for predicting no change", "least_change_taken_as_resolved": "0.95 eV"}}}, "known_limit": "Our DFT code often warns that a k-mesh, which is shifted off Γ, lacks the crystal's symmetry. For 107 bulk crystals with that warning, the HSE06 gaps were within 0.1 eV of VASP's. Its effect on the slabs is untested.", "warnings": ["Nothing tests how far the two crystals would react in time, or whether this interface could be grown. Other faces, endings or oxygen contents can give very different values."], "substrate": {"formula": "BaSb2O6", "space_group": "P-31m", "lattice_lengths_A": [5.313, 5.313, 5.758], "face": "(10-12)", "cells_in_the_ending": 1, "outer_planes_before_relaxing": "SbO, O at 0.4 Å, BaO₂ at 1.0 Å, SbO at 1.6 Å", "on_the_relaxed_bare_face": "each element's outermost atom lies at a depth of 0.0 Å for O, 0.8 Å for Sb and 1.3 Å for Ba", "hse06_gap_eV": 4.87, "r2scan_rvv10_gap_without_spin_orbit_coupling_eV": 3.77, "spin_orbit_coupling_included": true, "bare_ionisation_energy_eV": 8.6, "bare_electron_affinity_eV": 3.73}, "film": {"formula": "LaN", "space_group": "Fm-3m", "lattice_lengths_A": [5.29, 5.29, 5.29], "face": "(100)", "cells_in_the_ending": 1, "outer_planes_before_relaxing": "LaN, LaN at 2.6 Å", "on_the_relaxed_bare_face": "each element's outermost atom lies at a depth of 0.0 Å for La and 0.1 Å for N", "note": "The lattice lengths are the unstrained crystal's, and the bare levels the strained film's.", "hse06_gap_eV": 0.64, "r2scan_rvv10_gap_without_spin_orbit_coupling_eV": 0.13, "spin_orbit_coupling_included": true, "bare_ionisation_energy_eV": 3.56, "bare_electron_affinity_eV": 2.91}, "fit": "4 cells of LaN(100) on 1 of BaSb₂O₆(10-12), with [001] along [1-210], in 57.7 Å² and 144 atoms; the film is strained by +2.6% and +0.4% in the plane and −0.6% along its normal", "values": {"valence_offset_eV": 3.46, "conduction_offset_eV": -0.76, "work_of_separation_J_per_m2": 1.42, "shortest_distance_across_A": 2.02, "interface_dipole_eV": -1.58, "alignment": "straddling (type I), with the lower conduction edge in LaN and the higher valence edge in LaN"}, "standard_errors": {}, "definitions": {"valence_offset_eV": "The film's valence edge less the substrate's.", "conduction_offset_eV": "The film's conduction edge less the substrate's.", "work_of_separation_J_per_m2": "The energy to part the interface into two relaxed slabs, with the film still strained.", "shortest_distance_across_A": "The shortest distance between an atom of the substrate and one of the film.", "interface_dipole_eV": "How far joining raises the film's levels against the substrate's, from where a common vacuum level puts them."}, "search": ["the learned potential PET-MAD, with D3's dispersion, relaxed 32 placings, and has a work of separation of 1.58 J/m² for this one", "BaSb₂O₆ ends, before relaxing and in one cell of its face, in SbO, O at 0.4 Å, BaO₂ at 1.0 Å, SbO at 1.6 Å", "LaN ends, before relaxing and in one cell of its face, in LaN, LaN at 2.6 Å"], "other_endings": [], "bonding": "shortest distance across 2.02 Å (N–Sb, the film's atom first); contacts within 1.17 times their covalent radii and 0.7 Å of both atoms' shortest: N–Sb 1.7 per nm² at 2.02 Å, La–O 8.7 per nm² at 2.47–2.91 Å, N–Ba 1.7 per nm² at 3.34 Å, La–Ba 1.7 per nm² at 3.99 Å", "structure": {"cell_A": [[5.313, 0.0, 0.0], [0.0, 10.856, 0.0], [0.0, 0.0, 56.0]], "symbols": "O Sb O O Ba O O Sb O O Sb O O Ba O O Sb O O Sb O O Ba O O Sb O O Sb O O Ba O O Sb O O Sb O O Ba O O Sb O O Sb O O Ba O O Sb O O Sb O O Ba O O Sb O O Sb O O Ba O O Sb O La N La N La N La N La N La N La N La N La N La N La N La N La N La N La N La N La N La N La N La N La N La N La N La N La N La N La N La N La N La N La N La N La N La N La N La N", "substrate_atoms": 72, "positions_from_the_learned_potential_A": [[2.03, 0.11, 7.33], [2.52, 9.16, 7.88], [3.59, 7.87, 7.1], [4.27, 1.93, 8.13], [2.63, 5.61, 8.38], [1.2, 8.1, 8.65], [1.65, 2.9, 8.7], [2.66, 1.18, 8.96], [3.31, 10.13, 9.39], [4.7, 4.42, 9.65], [5.3, 2.48, 9.73], [1.02, 0.79, 10.03], [1.66, 5.81, 10.69], [0.09, 9.24, 10.74], [3.66, 1.75, 10.62], [4.28, 6.74, 11.22], [5.31, 5.03, 11.48], [0.61, 3.16, 11.54], [2.04, 8.22, 12.19], [2.66, 6.33, 12.32], [3.68, 4.64, 12.57], [4.29, 9.73, 13.11], [2.66, 2.21, 13.13], [1.02, 5.54, 13.14], [1.64, 10.63, 13.68], [2.66, 8.94, 13.94], [3.27, 7.04, 14.08], [4.7, 1.28, 14.62], [0.0, 10.24, 14.75], [1.02, 8.54, 15.01], [1.64, 2.77, 15.55], [0.0, 6.11, 15.57], [3.68, 9.44, 15.58], [4.29, 3.68, 16.12], [5.31, 1.98, 16.38], [0.61, 0.09, 16.52], [2.04, 5.18, 17.06], [2.66, 3.28, 17.19], [3.68, 1.59, 17.45], [4.29, 6.68, 18.0], [2.66, 10.01, 18.01], [1.02, 2.49, 18.02], [1.64, 7.58, 18.56], [2.66, 5.88, 18.82], [3.27, 3.99, 18.96], [4.7, 9.08, 19.5], [0.0, 7.18, 19.63], [1.02, 5.49, 19.9], [1.64, 10.58, 20.44], [0.0, 3.05, 20.45], [3.68, 6.39, 20.46], [4.32, 0.63, 21.05], [0.0, 9.77, 21.24], [0.62, 7.89, 21.41], [2.05, 2.12, 22.0], [2.66, 0.23, 22.06], [3.7, 9.4, 22.38], [4.31, 3.6, 22.91], [2.58, 7.03, 23.02], [1.06, 10.23, 22.89], [1.67, 4.53, 23.48], [2.68, 2.83, 23.76], [3.21, 0.9, 23.89], [4.68, 6.04, 24.4], [0.02, 4.13, 24.52], [1.05, 2.42, 24.82], [1.84, 7.12, 25.88], [5.28, 0.05, 25.07], [3.75, 3.27, 25.4], [4.65, 8.62, 25.9], [5.29, 6.82, 26.12], [0.55, 4.78, 26.29], [4.89, 9.15, 48.9], [2.23, 9.14, 48.82], [2.23, 9.15, 46.41], [4.89, 9.16, 46.49], [4.89, 9.15, 43.83], [2.23, 9.15, 43.83], [2.23, 9.15, 41.2], [4.89, 9.15, 41.2], [4.89, 9.15, 38.58], [2.23, 9.15, 38.58], [2.23, 9.15, 35.95], [4.89, 9.15, 35.95], [4.89, 9.15, 33.32], [2.23, 9.15, 33.32], [2.2, 9.08, 30.74], [4.87, 9.0, 30.78], [4.78, 9.32, 28.28], [2.29, 9.59, 28.44], [4.89, 3.72, 48.9], [2.23, 3.71, 48.82], [2.23, 3.72, 46.41], [4.89, 3.73, 46.49], [4.89, 3.72, 43.83], [2.23, 3.72, 43.83], [2.23, 3.72, 41.2], [4.89, 3.72, 41.2], [4.89, 3.72, 38.58], [2.23, 3.72, 38.58], [2.23, 3.72, 35.95], [4.89, 3.72, 35.95], [4.89, 3.72, 33.32], [2.23, 3.72, 33.32], [2.21, 3.73, 30.79], [4.93, 3.67, 30.76], [4.82, 3.49, 28.08], [2.49, 3.77, 28.44], [2.23, 1.01, 48.9], [4.89, 1.0, 48.82], [4.89, 1.01, 46.41], [2.23, 1.01, 46.49], [2.23, 1.01, 43.83], [4.89, 1.01, 43.83], [4.89, 1.01, 41.2], [2.23, 1.01, 41.2], [2.23, 1.01, 38.58], [4.89, 1.01, 38.58], [4.89, 1.01, 35.95], [2.23, 1.01, 35.95], [2.23, 1.01, 33.32], [4.89, 1.01, 33.32], [4.88, 1.07, 30.8], [2.21, 1.09, 30.79], [2.21, 1.05, 28.28], [4.92, 1.01, 28.26], [2.23, 6.44, 48.9], [4.89, 6.43, 48.82], [4.89, 6.44, 46.41], [2.23, 6.44, 46.49], [2.23, 6.44, 43.83], [4.89, 6.44, 43.83], [4.89, 6.44, 41.2], [2.23, 6.44, 41.2], [2.23, 6.44, 38.58], [4.89, 6.44, 38.58], [4.89, 6.44, 35.95], [2.23, 6.44, 35.95], [2.23, 6.44, 33.32], [4.89, 6.44, 33.32], [4.9, 6.44, 30.73], [2.22, 6.44, 30.69], [2.32, 6.14, 28.07], [4.85, 6.6, 28.09]], "relaxed_positions_A": [[2.03, 0.11, 7.33], [2.52, 9.16, 7.88], [3.59, 7.87, 7.1], [4.27, 1.93, 8.13], [2.63, 5.61, 8.38], [1.2, 8.1, 8.65], [1.65, 2.9, 8.7], [2.66, 1.18, 8.96], [3.31, 10.13, 9.39], [4.7, 4.42, 9.65], [5.3, 2.48, 9.73], [1.02, 0.79, 10.03], [1.66, 5.81, 10.69], [0.09, 9.24, 10.74], [3.66, 1.75, 10.62], [4.28, 6.74, 11.22], [5.31, 5.03, 11.48], [0.61, 3.16, 11.54], [2.04, 8.22, 12.19], [2.66, 6.33, 12.32], [3.68, 4.64, 12.57], [4.29, 9.73, 13.11], [2.66, 2.21, 13.13], [1.02, 5.54, 13.14], [1.64, 10.63, 13.68], [2.66, 8.94, 13.94], [3.27, 7.04, 14.08], [4.7, 1.28, 14.62], [0.0, 10.24, 14.75], [1.02, 8.54, 15.01], [1.64, 2.77, 15.55], [0.0, 6.11, 15.57], [3.68, 9.44, 15.58], [4.29, 3.68, 16.12], [5.31, 1.98, 16.38], [0.61, 0.09, 16.52], [2.04, 5.18, 17.06], [2.66, 3.28, 17.19], [3.68, 1.59, 17.45], [4.29, 6.68, 18.0], [2.66, 10.01, 18.01], [1.02, 2.49, 18.02], [1.64, 7.58, 18.56], [2.66, 5.88, 18.82], [3.27, 3.99, 18.96], [4.7, 9.08, 19.5], [0.0, 7.18, 19.63], [1.02, 5.49, 19.9], [1.64, 10.58, 20.44], [0.0, 3.05, 20.45], [3.68, 6.39, 20.46], [4.32, 0.62, 21.01], [0.01, 9.76, 21.25], [0.63, 7.89, 21.39], [2.07, 2.11, 21.95], [2.67, 0.23, 22.05], [3.7, 9.4, 22.35], [4.33, 3.57, 22.87], [2.55, 7.08, 23.14], [1.06, 10.24, 22.88], [1.68, 4.51, 23.43], [2.69, 2.83, 23.72], [3.23, 0.9, 23.85], [4.69, 6.01, 24.32], [0.04, 4.12, 24.48], [1.06, 2.41, 24.75], [1.81, 7.15, 25.77], [5.28, 0.04, 25.11], [3.76, 3.25, 25.35], [4.59, 8.58, 25.78], [5.27, 6.82, 26.06], [0.57, 4.78, 26.23], [4.87, 9.18, 48.98], [2.21, 9.17, 48.89], [2.21, 9.18, 46.48], [4.86, 9.18, 46.56], [4.86, 9.18, 43.91], [2.21, 9.18, 43.91], [2.21, 9.18, 41.28], [4.86, 9.18, 41.28], [4.86, 9.18, 38.65], [2.21, 9.18, 38.65], [2.21, 9.18, 36.02], [4.86, 9.18, 36.02], [4.86, 9.18, 33.4], [2.21, 9.18, 33.4], [2.16, 9.13, 30.76], [4.84, 8.94, 30.75], [4.73, 9.33, 28.25], [2.33, 9.61, 28.45], [4.87, 3.75, 48.98], [2.21, 3.74, 48.89], [2.21, 3.75, 46.48], [4.86, 3.75, 46.56], [4.86, 3.75, 43.91], [2.21, 3.75, 43.91], [2.21, 3.75, 41.28], [4.86, 3.75, 41.28], [4.86, 3.75, 38.65], [2.21, 3.75, 38.65], [2.21, 3.75, 36.02], [4.86, 3.75, 36.02], [4.86, 3.75, 33.4], [2.21, 3.75, 33.4], [2.19, 3.75, 30.81], [4.93, 3.59, 30.8], [4.8, 3.52, 28.06], [2.55, 3.9, 28.47], [2.21, 1.04, 48.98], [4.87, 1.03, 48.89], [4.87, 1.04, 46.48], [2.21, 1.04, 46.56], [2.21, 1.04, 43.91], [4.86, 1.04, 43.91], [4.86, 1.04, 41.28], [2.21, 1.04, 41.28], [2.21, 1.04, 38.65], [4.86, 1.04, 38.65], [4.86, 1.04, 36.02], [2.21, 1.04, 36.02], [2.21, 1.04, 33.4], [4.86, 1.04, 33.4], [4.84, 1.11, 30.82], [2.16, 1.07, 30.75], [2.16, 1.06, 28.28], [4.92, 1.03, 28.27], [2.21, 6.46, 48.98], [4.87, 6.46, 48.89], [4.87, 6.46, 46.48], [2.21, 6.47, 46.56], [2.21, 6.46, 43.91], [4.86, 6.46, 43.91], [4.86, 6.46, 41.28], [2.21, 6.46, 41.28], [2.21, 6.46, 38.65], [4.86, 6.46, 38.65], [4.86, 6.46, 36.02], [2.21, 6.46, 36.02], [2.21, 6.46, 33.4], [4.86, 6.46, 33.4], [4.88, 6.47, 30.74], [2.13, 6.45, 30.68], [2.3, 6.2, 28.08], [4.84, 6.6, 28.02]], "largest_force_eV_per_A": 0.024}, "run_times": ["structure search with the learned potential PET-MAD and D3 (144 atoms): 316 s on 16 vCPUs (AMD EPYC).", "r²SCAN+rVV10 potentials and edges of a bulk crystal in our DFT code, 2 runs (2 to 9 atoms): 3 to 5 s each on 16 vCPUs (AMD EPYC).", "HSE06 band edges of a bulk crystal in our DFT code, 2 runs (2 to 9 atoms): 4 to 8 s each on 16 vCPUs (AMD EPYC).", "r²SCAN+rVV10 relaxation of a slab in our DFT code, 3 runs (72 to 144 atoms): 54 to 799 s each on 16 vCPUs (AMD EPYC).", "r²SCAN+rVV10 single point of a slab in our DFT code, 3 runs (72 to 144 atoms): 39 to 188 s each on 16 vCPUs (AMD EPYC)."]}